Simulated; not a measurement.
{"reaction": "H2O + cyclo[OSiH2OSiH2] → HOSiH2OSiH2OH", "site": "cyclo[OSiH2OSiH2] stands for a siloxane ring of two Si. The surface is silica.", "what": "Exchange, which opens the ring. It breaks H–O and Si–O, and makes H–O and Si–O.", "about": "In area-selective deposition, unwanted growth often starts at a few sites or flaws of the surface that should stay bare. This is one first reaction at such a site, of a precursor, a fragment of one, an inhibitor, a co-reactant or a by-product. The second reactant is a small molecule that stands for one site of a surface, and its other groups only cap the bonds that would go on into the solid. It's free in the gas, so it lacks the solid's stiffness, crowding and neighbouring sites, and a cap that bends round and binds can set a value or a trend. Each molecule is taken as a monomer, though some dimerise, as many of Al's do. The entropies and rates are those of two free molecules, so they don't give a chance of sticking to a surface. The reaction was listed by rule, so the same pair may react faster in another way, and its molecules may never have been made. A complex may be held by a cap, and needn't be the lowest. Formulas show which atoms were joined at the start, and no multiple bonds.", "method": {"program": "PySCF 2.15.1, in Gaussian basis sets with density fitting. Elements beyond Kr have scalar-relativistic core potentials, and lighter ones no relativity.", "search": "The learned potential OrbMol-v2 searched each molecule's shapes, conformers and spins. It sought the path from random guesses with the bonds half made, and by drawing the free molecules together, and followed each saddle down on both sides. Isomers of one complex are taken to interconvert freely.", "structures": "The lowest few forms of each molecule and the lowest path's saddles were relaxed in ωB97X-D3(BJ), in def2-TZVP with def2-SVP on C and H. So were that path's intermediates, and the reactants' complex and the deepest one where the potential binds them by over 34 kJ/mol, in one whole spin. That functional also gave the harmonic vibrations (by finite differences), the dipoles, the Mayer bond orders and the Hirshfeld charges, whose free atoms are spherical, spin-restricted Hartree–Fock ones.", "energies": "Single points on those structures in def2-TZVPD, with no counterpoise correction. ωB97M-V is the main method, and each molecule has the spin that is lowest in it. Open shells are unrestricted, and so is a singlet saddle, pair's complex or molecule with a partly filled d shell, where ωB97X-D3(BJ) finds that lower. Those states were tested for stability only in that functional, from which the others start. The d⁰ molecules of Cr, Ru and Os were tested too, unless a doubt says otherwise, but are taken as open shells only where all four functionals prefer that by 8 kJ/mol or more, since exact exchange favours it. Other singlet molecules are restricted and untested. r²SCAN has no exact exchange, and usually puts barriers too low. Spin–orbit coupling is left out, but for the levels of free O, OH and halogen atoms, which are from separate first-order PBE0 runs in our DFT code.", "CCSD(T)": "On restricted Hartree–Fock orbitals with a frozen core, in def2-TZVPP, plus MP2's change on going to def2-QZVPP. It isn't extrapolated to a complete basis. Transition metals' outer s and p shells, and the d shells of Ga to Br and In to I, are correlated in these valence bases with no counterpoise correction, which overbinds their saddles and complexes (by up to 26 kJ/mol, or 39%, in a few tests in MP2).", "thermal_terms": "Ideal gases at 1 bar, of rigid rotors with unscaled harmonic vibrations, each in one conformer. The entropy of modes under about 100 cm⁻¹ is damped by Grimme's formula. All the methods share these terms.", "rates": "Transition-state theory from the free reactants over each saddle, with Eckart's tunnelling. That is in series with their meeting, as hard spheres 5 Å across, and with the products' parting, by detailed balance with such a meeting (or for a single product, with its falling apart at kT/h). They're forward rates, in the limit of high pressure, with any complex in a steady state. An error of 10 kJ/mol changes one eightfold at 300 °C. The shared entropies' error can be tenfold too, and isn't in the spread."}, "known_errors": ["Against measurements on small molecules, ωB97M-V missed three of our five marks. Its reaction enthalpies are off by 7 kJ/mol on average (8%) in 27 cases with no transition metal, which passed, and by 20 (24%) in 14 with one, which missed. Its 16 rates of abstraction are off threefold on average, which passed. Its 12 other rates are off twentyfold, and their changes between like cases by 106%, which missed. The worst are its only two of transition metals: Ti(NMe2)4 with NH3 is ten million times too slow, for no known reason, and Fe(CO)4 with H2, which changes spin, 20,000 times too fast. Its 20 activation energies are off by 7 kJ/mol (42%), which missed. In that order CCSD(T), which lacks that Ti case, is off by 6%, 16%, elevenfold, eightfold and 21%. Four more cases have no calculated rate. Nearly all the rates are of silanes and germanes, and none is of Mo, W, Ru, Rh or Ir, nor of an exchange between centres, a silylation, an addition to an oxo or a transfer of O.", "In 47 random cases with a rate, most of them small, a separate search from other random starts gave one over ten times higher in 1 (2%), by 300,000 times, and over ten times lower in 2.", "DFT refines only the potential's lowest saddle for a stage, unless that fails. ", "No site's model was checked against a measurement on a surface. So a small difference between two sites may be chance."], "molecules": {"H2O": {"spin": "singlet", "reacting_bonds": ["H–O 0.96 Å, order 1.00"], "dipole_D": 2.05, "symmetry_number": 2}, "cyclo[OSiH2OSiH2]": {"spin": "singlet", "reacting_bonds": ["Si–O 1.68 Å, order 1.06"], "charges_e": ["Si +0.50"], "dipole_D": 0.0, "symmetry_number": 4}, "HOSiH2OSiH2OH": {"spin": "singlet", "reacting_bonds": ["H–O 0.96 Å, order 0.94", "Si–O 1.64 Å, order 1.21"], "charges_e": ["Si +0.47"], "dipole_D": 2.44, "symmetry_number": 1}}, "the_parted_bond_in_the_product": "H–O 3.76 Å, order 0.00", "reaction_enthalpy_at_298_K_kJ_mol": {"ωB97M-V": -123.1, "PW6B95-D3(BJ)": -117.1, "PBE0-D3(BJ)": -121.8, "r²SCAN-D4": -126.1, "CCSD(T)": -124.0, "range": "9.0 kJ/mol, 7% of their mean size", "signs": "agree"}, "of_which_zero_point_kJ_mol": 8.0, "reaction_entropy_at_298_K_J_mol_K": -106.0, "ωB97M-V_reaction_free_energy_at_1_bar_kJ_mol": {"100 °C": -82.8, "200 °C": -71.2, "300 °C": -59.7, "400 °C": -48.3}, "paths": [{"whole_spin": "singlet", "tries": 192, "path": "The lowest found. A lower one may exist.", "stages": [{"saddle_between": "the reactants' complex and the product, by descents in DFT", "imaginary_mode_cm-1": "584i", "enthalpy_over_the_free_reactants_at_298_K_kJ_mol": {"ωB97M-V": 42.5, "PW6B95-D3(BJ)": 43.7, "PBE0-D3(BJ)": 37.1, "r²SCAN-D4": 32.8, "CCSD(T)": 48.2, "range": "15.4 kJ/mol, 38% of their mean size", "signs": "agree"}, "of_which_zero_point_kJ_mol": 4.3, "entropy_at_298_K_J_mol_K": -138.7, "parting": ["H–O 1.08 Å, order 0.68", "Si–O 2.00 Å, order 0.59"], "forming": ["H–O 1.39 Å, order 0.27", "Si–O 1.87 Å, order 0.69"], "charge_on_the_first_reactants_atoms_e": 0.2, "structure_Å": "O 0.00 0.00 0.00; H 0.91 0.12 0.31; H -0.30 0.57 -0.87; O -0.90 0.16 -2.06; Si -0.35 -1.49 -1.07; H 0.52 -2.34 -0.21; H -1.75 -1.88 -0.78; O 0.31 -1.84 -2.57; Si -0.21 -0.49 -3.39; H 0.94 0.28 -3.94; H -1.17 -0.81 -4.47"}]}], "rates": {"°C": [100, 200, 300, 400], "log10_rate_constant_cm3_per_molecule_and_s": {"ωB97M-V": [-19.5, -18.1, -17.2, -16.5], "PW6B95-D3(BJ)": [-19.7, -18.3, -17.3, -16.6], "PBE0-D3(BJ)": [-18.8, -17.5, -16.7, -16.1], "r²SCAN-D4": [-18.2, -17.1, -16.3, -15.7], "CCSD(T)": [-20.3, -18.8, -17.7, -16.9], "range": [2.1, 1.7, 1.4, 1.2]}, "ωB97M-V_log10_chance_per_collision": [-10.3, -8.9, -8.0, -7.4], "ωB97M-V_limited_at_300_°C_by": "a saddle", "ωB97M-V_tunnelling_factor_at_the_highest_saddle": [1.2, 1.1, 1.1, 1.1]}, "run_times": ["search over shapes, conformers and spins, with the learned potential OrbMol-v2, 3 runs (3 to 11 atoms): 13 to 36 s each on 4 vCPUs (AMD EPYC, Intel Xeon).", "ωB97X-D3(BJ) relaxations and vibrations, and single points in four functionals, in PySCF (3 atoms): 18 s on 4 vCPUs (AMD EPYC).", "ωB97X-D3(BJ) relaxations and vibrations, and single points in four functionals, in PySCF, 2 runs (8 to 11 atoms): 87 to 267 s each on 8 vCPUs (AMD EPYC).", "search for a reaction's path, with the learned potential OrbMol-v2, 2 runs (11 atoms): 158 to 378 s each on 16 vCPUs (AMD EPYC, Intel Xeon).", "ωB97X-D3(BJ) saddle search and vibrations, and single points in four functionals, in PySCF (11 atoms): 718 s on 8 vCPUs (AMD EPYC).", "CCSD(T) in a triple-zeta basis, and MP2 in that and a quadruple-zeta one, in PySCF, 3 runs (8 to 11 atoms): 163 to 599 s each on 8 vCPUs (AMD EPYC, Intel Xeon).", "CCSD(T) in a triple-zeta basis, and MP2 in that and a quadruple-zeta one, in PySCF (3 atoms): 5 s on 4 vCPUs (AMD EPYC)."]}